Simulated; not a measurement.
{"formula": "RbLaCr2O8", "space_group": "P4/nnc", "property": "band gap", "method": {"name": "HSE06, without phonons or spin–orbit coupling, but for the values that name the coupling", "program": "dft", "known_error": "We have no test on chromates, and in our tests on 35 oxides of other early transition metals with wide gaps, HSE06 lay 1.0 eV above the measured edge of absorption on average."}, "notes": ["The chromate ion also absorbs light below this gap, by an excitation within the ion, so the gap is no edge of absorption."], "values": {"band_gap_eV": 3.83, "gap_type": "direct", "valence_top_at": "Γ", "conduction_bottom_at": "Γ", "least_direct_gap_eV": 3.83, "band_gap_with_spin_orbit_eV": 3.83}, "structure": {"origin_choice": 2, "cell": {"a": 6.358, "c": 9.236}, "sites": [["Rb", "2a", 0.25, 0.25, 0.25], ["La", "2b", 0.25, 0.25, 0.75], ["Cr", "4d", 0.25, 0.75, 0], ["O", "16k", 0.0649, 0.6514, 0.1034]], "relaxed_in": "r²SCAN", "starting_structure": "a guess, made by putting other elements into another crystal's structure, and relaxing or resizing it with learned potentials"}, "ground_state": {"method": "r²SCAN", "program": "dft", "energy_above_hull_meV_per_atom": 0, "band_gap_eV": 2.74, "magnetic_order": "none"}, "notes_on_the_results": {"notes": ["Spin–orbit coupling doesn't change the gap in r²SCAN on this structure, and so is taken not to change HSE06's."]}, "run_times": {"this_property": ["HSE06 single point with band energies (24 atoms, 32 k-points, bands at 2 k-points): 40 s on 16 vCPUs (Intel Xeon).", "r²SCAN+SOC single point with band energies (24 atoms, 36 k-points, with a search for the band edges over many further k-points): 13 s on 16 vCPUs (Intel Xeon).", "Together these used 14 vCPU-minutes.", "Of these, the runs added for a study of the band edges with spin–orbit coupling (methods run: r²SCAN+SOC) used 3.5 vCPU-minutes.", "A calculation may also rest on runs that weren't added for it."]}}